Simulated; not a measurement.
{"series": "Paramagnetic pairs with N on a site of Si in silicon, at the charge -1", "what_changes": "its partner (a small v is a vacancy)", "about": "These values are gathered from the members' own records, and the series may have further members that aren't given here. A pair of members is compared in the methods that have both. The methods disagree on it if two put it in opposite orders, each by more than any stated margin, and it's otherwise too close to tell if one is within that margin. Signs are counted likewise. A percentage is null where the mean size is within the margin. Agreement between methods doesn't show that they're right.", "quantities": [{"quantity": "the principal hyperfine coupling of ²⁹Si, for the shell and along the axis where it's largest in HSE06, in MHz", "methods_and_checks": ["These are calculated by DFT in VASP, in HSE06, a dielectric-dependent PBE0, r²SCAN and PBEsol, all at HSE06's static structure, with no spin–orbit coupling. Even in the hybrids, a small isotropic part can be off by tens of per cent or more for that reason, as each record's tests on radicals show. Each cell has one k-point. For the same spin density a coupling goes as 1/S. Against measured couplings, HSE06's median error in size was 7% for nuclei other than transition-metal guests' own, which passed our check, and 39% for those, which missed it: d³ and d⁵ ions were too small, and the d⁷ and d⁸ ions of Co, Ni and Cu too large."], "members": [{"member": "Al_Si, S = 1/2", "note": "In PBEsol this coupling differs between the one k-point and a mesh by 15% of the larger.", "HSE06": -386.0, "DD-PBE0": -331.0, "r²SCAN": -409.0, "PBEsol": -263.0}, {"member": "Au_Si, S = 1/2", "note": "its own record has a further note. The energy changes little in HSE06 as the spin is shared otherwise among its atoms, so a real centre may share it otherwise, or show an average.", "HSE06": -239.0, "DD-PBE0": -208.0, "r²SCAN": -229.0, "PBEsol": -166.0}, {"member": "B_Si, S = 1/2", "note": "its one k-point may be rough. In PBEsol this coupling differs between the one k-point and a mesh by 12% of the larger.", "HSE06": -60.6, "DD-PBE0": -52.3, "r²SCAN": -57.2, "PBEsol": -40.5}], "agreement": {"margin": 1.0, "all methods": {"on_each_member's_sign": {"agree": 3, "disagree": 0}, "on_each_pair's_order": {"agree": 3, "disagree": 0}}, "DD-PBE0 against HSE06": {"on_each_member's_sign": {"agree": 3, "disagree": 0}, "on_each_pair's_order": {"agree": 3, "disagree": 0}, "mean_difference": 31.4, "mean_absolute_difference_as_percent_of_the_mean_size": 13.8, "mean_absolute_difference_in_changes_between_members_as_percent_of_their_mean_size": 14.4}, "r²SCAN against HSE06": {"on_each_member's_sign": {"agree": 3, "disagree": 0}, "on_each_pair's_order": {"agree": 3, "disagree": 0}, "mean_difference": -3.2, "mean_absolute_difference_as_percent_of_the_mean_size": 5.3, "mean_absolute_difference_in_changes_between_members_as_percent_of_their_mean_size": 10.1}, "PBEsol against HSE06": {"on_each_member's_sign": {"agree": 3, "disagree": 0}, "on_each_pair's_order": {"agree": 3, "disagree": 0}, "mean_difference": 72.0, "mean_absolute_difference_as_percent_of_the_mean_size": 31.5, "mean_absolute_difference_in_changes_between_members_as_percent_of_their_mean_size": 31.6}}}]}